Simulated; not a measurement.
{"material": "Cmcm Sr₂Ta₂O₇(010) on R-3m NaTlO₂(10-14)", "family": "junctions of semiconductors and insulators", "design": {"substrate": "NaTlO2", "film": "Sr2Ta2O7", "fit": 1}, "method": "One abrupt interface between two stoichiometric slabs in vacuum, at 0 K, with the film strained to the substrate. Indices are on the axes of each space group's standard setting. Each crystal was relaxed beforehand in r²SCAN+rVV10 in VASP. The learned potential PET-MAD ranked its faces and endings, and with D3 chose the arrangement, and but for magnetic metals and some other magnets set the film's thinning and inner displacements and each slab's far face, which DFT holds as they are. r²SCAN+rVV10 in our DFT code (PAW, 480 eV, dipole correction) relaxed up to 6 Å on each side of the interface, and the same atoms of each slab alone, for up to three pairs of endings. The values are those of the pair with the highest work of separation less the cost of its two cuts, which is the potential's less what the bare slabs gain in DFT. Band edges are those of the unstrained bulk crystals in HSE06, plus any spin–orbit shift from r²SCAN in VASP, lined up by the atoms' potentials in each slab's middle, and followed to the interface along any field there.", "check_against_measurements": {"summary": "The valence offsets were compared with published measurements on 103 pairs, whatever face was measured, and the conduction offsets on 40, many of them derived from measured gaps. They were 0.91 and 0.93 eV off (root mean square). Half of the valence offsets were within 0.38 eV, but 19 missed by over 1 eV, and the worst by 3.9 eV. Sorted afterwards, those with a face that is said to be made neutral by a partly filled plane, or with a warning of a field, did no better than predicting no change, and those with a gap of over 6 eV were about 1.2 eV off. The work and the dipole are unchecked. About a fifth of the library was added after this comparison: most of its magnets, ordered alloys and semimetals, every crystal of over 24 atoms, and those with Pr, Nd or a noble gas.", "properties": {"valence offset": {"bar": "missed, with a mean error in a change of 0.92 eV, against a bar of 0.35 and 1.76 for predicting no change", "least_change_taken_as_resolved": "0.95 eV"}, "conduction offset": {"bar": "missed, with a mean error in a change of 0.70 eV, against a bar of 0.35 and 1.42 for predicting no change", "least_change_taken_as_resolved": "0.95 eV"}}}, "known_limit": "Our DFT code often warns that a k-mesh, which is shifted off Γ, lacks the crystal's symmetry. For 107 bulk crystals with that warning, the HSE06 gaps were within 0.1 eV of VASP's. Its effect on the slabs is untested.", "warnings": ["Nothing tests how far the two crystals would react in time, or whether this interface could be grown. Other faces, endings or oxygen contents can give very different values."], "substrate": {"formula": "NaTlO2", "space_group": "R-3m", "lattice_lengths_A": [3.357, 3.357, 16.242], "face": "(10-14)", "cells_in_the_ending": 1, "outer_planes_before_relaxing": "NaTlO₂, NaTlO₂ at 2.4 Å", "on_the_relaxed_bare_face": "each element's outermost atom lies at a depth of 0.0 Å for O, 0.0 Å for Na and 0.1 Å for Tl", "hse06_gap_eV": 1.83, "r2scan_rvv10_gap_without_spin_orbit_coupling_eV": 1.05, "spin_orbit_coupling_included": true, "bare_ionisation_energy_eV": 6.0, "bare_electron_affinity_eV": 4.17}, "film": {"formula": "Sr2Ta2O7", "space_group": "Cmcm", "lattice_lengths_A": [3.955, 27.185, 5.689], "face": "(010)", "cells_in_the_ending": 1, "outer_planes_before_relaxing": "SrO₂, TaO at 1.6 Å", "on_the_relaxed_bare_face": "each element's outermost atom lies at a depth of 0.0 Å for O, 0.4 Å for Sr and 1.2 Å for Ta", "note": "The lattice lengths are the unstrained crystal's, and the bare levels the strained film's.", "hse06_gap_eV": 4.36, "r2scan_rvv10_gap_without_spin_orbit_coupling_eV": 3.43, "spin_orbit_coupling_included": true, "bare_ionisation_energy_eV": 7.45, "bare_electron_affinity_eV": 3.09}, "fit": "3 cells of Sr₂Ta₂O₇(010) on 3 of NaTlO₂(10-14), with [10-1] along [20-2-1], in 67.0 Å² and 252 atoms; the film is strained by +3.5% and −4.0% in the plane and +0.5% along its normal", "values": {"valence_offset_eV": -0.97, "conduction_offset_eV": 1.56, "work_of_separation_J_per_m2": 0.67, "shortest_distance_across_A": 2.53, "interface_dipole_eV": 0.48, "alignment": "straddling (type I), with the lower conduction edge in NaTlO₂ and the higher valence edge in NaTlO₂"}, "standard_errors": {}, "definitions": {"valence_offset_eV": "The film's valence edge less the substrate's.", "conduction_offset_eV": "The film's conduction edge less the substrate's.", "work_of_separation_J_per_m2": "The energy to part the interface into two relaxed slabs, with the film still strained.", "shortest_distance_across_A": "The shortest distance between an atom of the substrate and one of the film.", "interface_dipole_eV": "How far joining raises the film's levels against the substrate's, from where a common vacuum level puts them."}, "search": ["the learned potential PET-MAD, with D3's dispersion, relaxed 32 placings, and has a work of separation of 0.70 J/m² for this one", "NaTlO₂ ends, before relaxing and in one cell of its face, in NaTlO₂, NaTlO₂ at 2.4 Å", "Sr₂Ta₂O₇ ends, before relaxing and in one cell of its face, in SrO₂, TaO at 1.6 Å"], "other_endings": [], "bonding": "shortest distance across 2.53 Å (O–Tl, the film's atom first); contacts within 1.17 times their covalent radii and 0.7 Å of both atoms' shortest: O–Na 3.0 per nm² at 2.54–2.60 Å, Sr–O 4.5 per nm² at 2.57–2.65 Å, Sr–Na 3.0 per nm² at 3.21 Å", "structure": {"cell_A": [[0.0, 6.658, 0.0], [-10.07, 0.0, 0.0], [0.0, 0.0, 64.0]], "symbols": "O Na Tl O O Na Tl O O Na Tl O O Na Tl O O Na Tl O O Na Tl O O Na Tl O O Na Tl O O Na Tl O O Na Tl O O Na Tl O O Na Tl O O Na Tl O O Na Tl O O Na Tl O O Na Tl O O Na Tl O O Na Tl O O Na Tl O O Na Tl O O Na Tl O O Na Tl O O Na Tl O O Na Tl O O Na Tl O O Na Tl O O Na Tl O O Na Tl O O Na Tl O O Na Tl O Sr O O Ta O O O Ta Sr O O O O Sr Ta O O O Ta O O Sr Sr O O Ta O O O Ta Sr O O O O Sr Ta O O O Ta O O Sr Sr O O Ta O O O Ta Sr O O O O Sr Ta O O O Ta O O Sr Sr O O Ta O O O Ta Sr O O O O Sr Ta O O O Ta O O Sr Sr O O Ta O O O Ta Sr O O O O Sr Ta O O O Ta O O Sr Sr O O Ta O O O Ta Sr O O O O Sr Ta O O O Ta O O Sr", "substrate_atoms": 120, "positions_from_the_learned_potential_A": [[-6.71, 6.57, 7.6], [-5.03, 4.78, 7.63], [-5.03, 1.35, 7.71], [-6.72, 2.93, 7.72], [-5.04, 1.55, 10.02], [-6.71, 6.44, 10.06], [-6.71, 3.1, 10.04], [-5.04, 4.68, 10.09], [-6.71, 3.23, 12.34], [-5.03, 1.47, 12.41], [-5.03, 4.8, 12.41], [-6.71, 6.38, 12.47], [-5.03, 4.92, 14.71], [-6.71, 3.16, 14.77], [-6.71, 6.49, 14.77], [-5.03, 1.41, 14.84], [-6.71, 6.61, 17.07], [-5.03, 4.86, 17.13], [-5.03, 1.53, 17.13], [-6.71, 3.1, 17.2], [-5.03, 1.65, 19.43], [-6.71, 6.55, 19.5], [-6.71, 3.22, 19.5], [-5.03, 4.79, 19.56], [-6.71, 3.34, 21.8], [-5.03, 1.58, 21.86], [-5.03, 4.91, 21.86], [-6.71, 6.49, 21.93], [-5.03, 5.03, 24.16], [-6.71, 3.27, 24.22], [-6.71, 6.6, 24.22], [-5.03, 1.52, 24.29], [-6.7, 0.07, 26.56], [-5.05, 4.94, 26.52], [-5.04, 1.64, 26.58], [-6.68, 3.18, 26.63], [-5.02, 1.8, 29.22], [-6.71, 6.57, 29.07], [-3.35, 3.44, 28.92], [-5.04, 4.8, 28.8], [-3.35, 6.57, 7.6], [-1.68, 4.78, 7.63], [-1.67, 1.35, 7.71], [-3.36, 2.93, 7.72], [-1.68, 1.55, 10.02], [-3.36, 6.44, 10.06], [-3.36, 3.1, 10.04], [-1.68, 4.68, 10.09], [-3.36, 3.23, 12.34], [-1.68, 1.47, 12.41], [-1.68, 4.8, 12.41], [-3.36, 6.38, 12.47], [-1.68, 4.92, 14.71], [-3.36, 3.16, 14.77], [-3.36, 6.49, 14.77], [-1.68, 1.41, 14.84], [-3.36, 6.61, 17.07], [-1.68, 4.86, 17.13], [-1.68, 1.53, 17.13], [-3.36, 3.1, 17.2], [-1.68, 1.65, 19.43], [-3.36, 6.55, 19.5], [-3.36, 3.22, 19.5], [-1.68, 4.79, 19.56], [-3.36, 3.34, 21.8], [-1.68, 1.58, 21.86], [-1.68, 4.91, 21.86], [-3.36, 6.49, 21.93], [-1.68, 5.03, 24.16], [-3.36, 3.27, 24.22], [-3.36, 6.6, 24.22], [-1.68, 1.52, 24.29], [-3.38, 0.09, 26.55], [-1.67, 5.0, 26.61], [-1.66, 1.65, 26.59], [-3.37, 3.18, 26.64], [-1.7, 1.87, 28.88], [-3.53, 6.63, 28.93], [-0.03, 3.36, 28.99], [-1.7, 4.99, 29.12], [-10.06, 6.57, 7.6], [-8.39, 4.78, 7.63], [-8.39, 1.35, 7.71], [-0.01, 2.93, 7.72], [-8.39, 1.55, 10.02], [-0.0, 6.44, 10.06], [-0.0, 3.1, 10.04], [-8.39, 4.68, 10.09], [-10.07, 3.23, 12.34], [-8.39, 1.47, 12.41], [-8.39, 4.8, 12.41], [-10.07, 6.38, 12.47], [-8.39, 4.92, 14.71], [-10.07, 3.16, 14.77], [-10.07, 6.49, 14.77], [-8.39, 1.41, 14.84], [-10.07, 6.61, 17.07], [-8.39, 4.86, 17.13], [-8.39, 1.53, 17.13], [-10.07, 3.1, 17.2], [-8.39, 1.65, 19.43], [-10.07, 6.55, 19.5], [-10.07, 3.22, 19.5], [-8.39, 4.79, 19.56], [-10.07, 3.34, 21.8], [-8.39, 1.58, 21.86], [-8.39, 4.91, 21.86], [-10.07, 6.49, 21.93], [-8.39, 5.03, 24.16], [-10.07, 3.27, 24.22], [-10.07, 6.6, 24.22], [-8.39, 1.52, 24.29], [-10.06, 0.06, 26.54], [-8.38, 4.94, 26.55], [-8.4, 1.66, 26.57], [-0.02, 3.26, 26.67], [-8.4, 1.77, 28.8], [-9.84, 6.62, 29.01], [-6.67, 3.29, 28.95], [-8.34, 4.68, 29.38], [-1.52, 2.94, 55.94], [-4.02, 2.96, 56.4], [-5.74, 0.69, 56.4], [-4.88, 1.82, 55.27], [-3.2, 0.71, 54.95], [-4.07, 2.9, 53.54], [-5.7, 0.74, 53.54], [-3.2, 4.04, 52.3], [-3.2, 0.71, 52.33], [-1.53, 2.93, 52.12], [-4.05, 2.93, 50.82], [-5.72, 0.71, 50.82], [-6.56, 2.93, 49.52], [-4.89, 5.15, 49.33], [-4.89, 1.82, 49.33], [-4.02, 2.98, 48.1], [-2.39, 5.1, 48.1], [-4.88, 5.15, 46.7], [-3.21, 4.04, 46.44], [-4.02, 2.97, 45.17], [-2.39, 5.11, 45.17], [-6.56, 2.93, 44.99], [-3.21, 4.04, 42.99], [-2.39, 1.79, 42.81], [-4.02, 6.3, 42.81], [-3.21, 0.71, 41.53], [-4.88, 1.82, 41.28], [-5.74, 3.99, 39.88], [-7.38, 1.87, 39.88], [-1.53, 2.93, 38.65], [-4.89, 1.82, 38.65], [-3.21, 4.04, 38.46], [-2.37, 1.82, 37.16], [-4.04, 6.26, 37.16], [-4.88, 1.82, 35.87], [-3.21, 4.06, 35.65], [-3.22, 0.71, 35.67], [-2.33, 1.94, 34.54], [-0.74, 4.06, 34.41], [-3.17, 4.05, 32.92], [-1.54, 2.81, 32.78], [-5.8, 3.93, 31.62], [-4.16, 6.16, 31.39], [-4.95, 1.72, 31.79], [-4.88, 5.15, 55.94], [-7.38, 5.18, 56.4], [-9.09, 2.9, 56.4], [-8.23, 4.04, 55.27], [-6.56, 2.93, 54.95], [-7.43, 5.12, 53.54], [-9.06, 2.96, 53.54], [-6.55, 6.26, 52.3], [-6.56, 2.93, 52.33], [-4.89, 5.15, 52.12], [-7.4, 5.15, 50.82], [-9.08, 2.93, 50.82], [-9.92, 5.15, 49.52], [-8.24, 0.71, 49.33], [-8.24, 4.04, 49.33], [-7.38, 5.2, 48.1], [-5.75, 0.66, 48.1], [-8.24, 0.71, 46.7], [-6.56, 6.26, 46.44], [-7.38, 5.19, 45.17], [-5.75, 0.67, 45.17], [-9.92, 5.15, 44.99], [-6.56, 6.26, 42.99], [-5.75, 4.01, 42.81], [-7.38, 1.86, 42.81], [-6.56, 2.93, 41.53], [-8.24, 4.04, 41.28], [-9.1, 6.21, 39.88], [-0.67, 4.09, 39.88], [-4.88, 5.15, 38.65], [-8.24, 4.04, 38.65], [-6.56, 6.26, 38.46], [-5.73, 4.04, 37.16], [-7.4, 1.82, 37.16], [-8.25, 4.01, 35.84], [-6.57, 6.26, 35.63], [-6.56, 2.93, 35.66], [-5.66, 4.11, 34.47], [-4.06, 6.27, 34.37], [-6.62, 6.22, 32.94], [-4.92, 5.11, 32.69], [-9.3, 6.34, 31.6], [-7.48, 1.84, 31.57], [-8.27, 4.14, 31.92], [-8.24, 0.72, 55.94], [-0.67, 0.74, 56.4], [-2.38, 5.12, 56.4], [-1.52, 6.26, 55.27], [-9.92, 5.15, 54.95], [-0.71, 0.68, 53.54], [-2.34, 5.18, 53.54], [-9.91, 1.82, 52.3], [-9.91, 5.15, 52.33], [-8.24, 0.71, 52.12], [-0.69, 0.71, 50.82], [-2.36, 5.15, 50.82], [-3.21, 0.71, 49.52], [-1.53, 2.93, 49.33], [-1.53, 6.26, 49.33], [-0.66, 0.76, 48.1], [-9.1, 2.88, 48.1], [-1.53, 2.93, 46.7], [-9.92, 1.82, 46.44], [-0.66, 0.75, 45.17], [-9.11, 2.89, 45.17], [-3.21, 0.71, 44.99], [-9.92, 1.82, 42.99], [-9.11, 6.22, 42.81], [-0.66, 4.08, 42.81], [-9.92, 5.15, 41.53], [-1.53, 6.26, 41.28], [-2.39, 1.77, 39.88], [-4.02, 6.31, 39.88], [-8.24, 0.71, 38.65], [-1.53, 6.26, 38.65], [-9.92, 1.82, 38.46], [-9.08, 6.26, 37.16], [-0.69, 4.04, 37.16], [-1.53, 6.27, 35.86], [-9.92, 1.82, 35.72], [-9.93, 5.15, 35.65], [-8.99, 6.29, 34.47], [-7.36, 1.76, 34.43], [-9.87, 1.87, 33.22], [-8.33, 0.74, 32.74], [-2.41, 1.58, 31.77], [-0.62, 3.78, 31.5], [-1.71, 5.93, 31.49]], "relaxed_positions_A": [[-6.71, 6.57, 7.6], [-5.03, 4.78, 7.63], [-5.03, 1.35, 7.71], [-6.72, 2.93, 7.72], [-5.04, 1.55, 10.02], [-6.71, 6.44, 10.06], [-6.71, 3.1, 10.04], [-5.04, 4.68, 10.09], [-6.71, 3.23, 12.34], [-5.03, 1.47, 12.41], [-5.03, 4.8, 12.41], [-6.71, 6.38, 12.47], [-5.03, 4.92, 14.71], [-6.71, 3.16, 14.77], [-6.71, 6.49, 14.77], [-5.03, 1.41, 14.84], [-6.71, 6.61, 17.07], [-5.03, 4.86, 17.13], [-5.03, 1.53, 17.13], [-6.71, 3.1, 17.2], [-5.03, 1.65, 19.43], [-6.71, 6.55, 19.5], [-6.71, 3.22, 19.5], [-5.03, 4.79, 19.56], [-6.71, 3.34, 21.8], [-5.03, 1.58, 21.86], [-5.03, 4.91, 21.86], [-6.71, 6.49, 21.93], [-5.03, 5.03, 24.16], [-6.71, 3.27, 24.22], [-6.71, 6.6, 24.22], [-5.03, 1.52, 24.29], [-6.7, 0.06, 26.55], [-5.05, 4.94, 26.52], [-5.04, 1.63, 26.59], [-6.68, 3.17, 26.64], [-5.02, 1.79, 29.19], [-6.71, 6.56, 29.1], [-3.35, 3.45, 28.92], [-5.04, 4.79, 28.8], [-3.35, 6.57, 7.6], [-1.68, 4.78, 7.63], [-1.67, 1.35, 7.71], [-3.36, 2.93, 7.72], [-1.68, 1.55, 10.02], [-3.36, 6.44, 10.06], [-3.36, 3.1, 10.04], [-1.68, 4.68, 10.09], [-3.36, 3.23, 12.34], [-1.68, 1.47, 12.41], [-1.68, 4.8, 12.41], [-3.36, 6.38, 12.47], [-1.68, 4.92, 14.71], [-3.36, 3.16, 14.77], [-3.36, 6.49, 14.77], [-1.68, 1.41, 14.84], [-3.36, 6.61, 17.07], [-1.68, 4.86, 17.13], [-1.68, 1.53, 17.13], [-3.36, 3.1, 17.2], [-1.68, 1.65, 19.43], [-3.36, 6.55, 19.5], [-3.36, 3.22, 19.5], [-1.68, 4.79, 19.56], [-3.36, 3.34, 21.8], [-1.68, 1.58, 21.86], [-1.68, 4.91, 21.86], [-3.36, 6.49, 21.93], [-1.68, 5.03, 24.16], [-3.36, 3.27, 24.22], [-3.36, 6.6, 24.22], [-1.68, 1.52, 24.29], [-3.37, 0.09, 26.54], [-1.67, 4.99, 26.62], [-1.66, 1.65, 26.6], [-3.37, 3.17, 26.64], [-1.72, 1.88, 28.88], [-3.53, 6.62, 28.95], [-0.04, 3.36, 29.02], [-1.7, 4.99, 29.1], [-10.06, 6.57, 7.6], [-8.39, 4.78, 7.63], [-8.39, 1.35, 7.71], [-0.01, 2.93, 7.72], [-8.39, 1.55, 10.02], [-0.0, 6.44, 10.06], [-0.0, 3.1, 10.04], [-8.39, 4.68, 10.09], [-10.07, 3.23, 12.34], [-8.39, 1.47, 12.41], [-8.39, 4.8, 12.41], [-10.07, 6.38, 12.47], [-8.39, 4.92, 14.71], [-10.07, 3.16, 14.77], [-10.07, 6.49, 14.77], [-8.39, 1.41, 14.84], [-10.07, 6.61, 17.07], [-8.39, 4.86, 17.13], [-8.39, 1.53, 17.13], [-10.07, 3.1, 17.2], [-8.39, 1.65, 19.43], [-10.07, 6.55, 19.5], [-10.07, 3.22, 19.5], [-8.39, 4.79, 19.56], [-10.07, 3.34, 21.8], [-8.39, 1.58, 21.86], [-8.39, 4.91, 21.86], [-10.07, 6.49, 21.93], [-8.39, 5.03, 24.16], [-10.07, 3.27, 24.22], [-10.07, 6.6, 24.22], [-8.39, 1.52, 24.29], [-10.07, 0.06, 26.53], [-8.38, 4.94, 26.58], [-8.4, 1.66, 26.58], [-0.02, 3.25, 26.67], [-8.41, 1.76, 28.8], [-9.83, 6.61, 29.04], [-6.67, 3.28, 28.99], [-8.34, 4.67, 29.37], [-1.52, 2.93, 55.89], [-4.02, 2.95, 56.36], [-5.74, 0.68, 56.36], [-4.88, 1.81, 55.22], [-3.2, 0.7, 54.9], [-4.07, 2.89, 53.5], [-5.7, 0.74, 53.5], [-3.2, 4.03, 52.26], [-3.2, 0.7, 52.28], [-1.53, 2.92, 52.07], [-4.05, 2.92, 50.78], [-5.72, 0.7, 50.78], [-6.56, 2.92, 49.48], [-4.88, 5.14, 49.28], [-4.88, 1.81, 49.28], [-4.02, 2.97, 48.06], [-2.39, 5.09, 48.06], [-4.88, 5.14, 46.66], [-3.21, 4.03, 46.4], [-4.02, 2.96, 45.12], [-2.39, 5.11, 45.13], [-6.56, 2.92, 44.95], [-3.21, 4.03, 42.94], [-2.39, 1.78, 42.77], [-4.02, 6.29, 42.77], [-3.21, 0.7, 41.49], [-4.88, 1.81, 41.24], [-5.74, 3.98, 39.84], [-7.38, 1.87, 39.83], [-1.53, 2.92, 38.61], [-4.88, 1.81, 38.61], [-3.21, 4.03, 38.42], [-2.37, 1.81, 37.12], [-4.04, 6.25, 37.12], [-4.88, 1.81, 35.83], [-3.21, 4.05, 35.61], [-3.22, 0.7, 35.63], [-2.33, 1.93, 34.49], [-0.73, 4.06, 34.35], [-3.17, 4.04, 32.88], [-1.54, 2.8, 32.75], [-5.8, 3.92, 31.58], [-4.16, 6.15, 31.36], [-4.95, 1.71, 31.81], [-4.88, 5.15, 55.89], [-7.38, 5.17, 56.36], [-9.09, 2.9, 56.36], [-8.23, 4.03, 55.22], [-6.56, 2.92, 54.9], [-7.42, 5.11, 53.5], [-9.05, 2.96, 53.5], [-6.55, 6.25, 52.26], [-6.55, 2.92, 52.28], [-4.88, 5.14, 52.07], [-7.4, 5.14, 50.78], [-9.08, 2.92, 50.78], [-9.92, 5.14, 49.48], [-8.24, 0.7, 49.28], [-8.24, 4.03, 49.28], [-7.38, 5.19, 48.06], [-5.75, 0.65, 48.06], [-8.24, 0.7, 46.66], [-6.56, 6.25, 46.4], [-7.38, 5.18, 45.12], [-5.75, 0.67, 45.13], [-9.92, 5.14, 44.95], [-6.56, 6.25, 42.94], [-5.75, 4.0, 42.77], [-7.38, 1.85, 42.77], [-6.56, 2.92, 41.49], [-8.24, 4.03, 41.24], [-9.1, 6.2, 39.84], [-0.66, 4.08, 39.83], [-4.88, 5.14, 38.61], [-8.24, 4.03, 38.61], [-6.56, 6.25, 38.42], [-5.72, 4.03, 37.12], [-7.4, 1.81, 37.12], [-8.25, 4.0, 35.79], [-6.58, 6.25, 35.6], [-6.56, 2.92, 35.63], [-5.66, 4.09, 34.42], [-4.06, 6.26, 34.32], [-6.62, 6.21, 32.9], [-4.92, 5.1, 32.66], [-9.3, 6.32, 31.56], [-7.48, 1.83, 31.52], [-8.27, 4.12, 31.96], [-8.24, 0.71, 55.89], [-0.67, 0.73, 56.36], [-2.38, 5.12, 56.36], [-1.52, 6.25, 55.22], [-9.92, 5.14, 54.9], [-0.71, 0.67, 53.5], [-2.34, 5.18, 53.5], [-9.91, 1.81, 52.26], [-9.91, 5.14, 52.28], [-8.24, 0.7, 52.07], [-0.69, 0.7, 50.78], [-2.36, 5.14, 50.78], [-3.21, 0.7, 49.48], [-1.53, 2.92, 49.28], [-1.53, 6.25, 49.28], [-0.66, 0.75, 48.06], [-9.1, 2.87, 48.06], [-1.53, 2.92, 46.66], [-9.92, 1.81, 46.4], [-0.66, 0.74, 45.12], [-9.1, 2.89, 45.13], [-3.21, 0.7, 44.95], [-9.92, 1.81, 42.94], [-9.1, 6.22, 42.77], [-0.66, 4.07, 42.77], [-9.92, 5.14, 41.49], [-1.53, 6.25, 41.24], [-2.39, 1.76, 39.84], [-4.02, 6.3, 39.83], [-8.24, 0.7, 38.61], [-1.53, 6.25, 38.61], [-9.92, 1.81, 38.42], [-9.08, 6.25, 37.12], [-0.68, 4.03, 37.12], [-1.53, 6.26, 35.81], [-9.92, 1.81, 35.69], [-9.93, 5.14, 35.62], [-8.99, 6.28, 34.43], [-7.35, 1.76, 34.37], [-9.88, 1.86, 33.18], [-8.32, 0.72, 32.7], [-2.41, 1.58, 31.73], [-0.61, 3.75, 31.46], [-1.7, 5.93, 31.5]], "largest_force_eV_per_A": 0.043}, "run_times": ["structure search with the learned potential PET-MAD and D3 (252 atoms): 466 s on 16 vCPUs (Intel Xeon).", "r²SCAN+rVV10 potentials and edges of a bulk crystal in our DFT code, 2 runs (4 to 22 atoms): 7 to 12 s each on 16 vCPUs (AMD EPYC).", "HSE06 band edges of a bulk crystal in our DFT code (4 atoms): 7 s on 16 vCPUs (AMD EPYC).", "HSE06 band edges of a bulk crystal in our DFT code (22 atoms): 16 s on 60 vCPUs (Intel Xeon).", "r²SCAN+rVV10 relaxation of a slab in our DFT code, 3 runs (120 to 252 atoms): 99 to 1,926 s each on 16 vCPUs (AMD EPYC, Intel Xeon).", "r²SCAN+rVV10 single point of a slab in our DFT code, 3 runs (120 to 252 atoms): 68 to 368 s each on 16 vCPUs (Intel Xeon)."]}